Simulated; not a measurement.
{"property": "nucleation of a metal on a surface: a small cluster, flat against heaped", "metal": "Sb", "atoms": 4, "substrate": "bare RuO₂(110)", "series": ["Sb clusters on bare RuO₂(110), by the number of atoms", "Clusters of 4 atoms on bare RuO₂(110), by the metal", "Clusters of 4 Sb atoms, by the substrate"], "slab": "The slab was cut from the bulk crystal, with 3 trilayers. The lowest is held at the bulk's places. Its cell has 108 atoms. This slab's lowest state is magnetic in r²SCAN+rVV10, and more weakly so in RPBE, which wasn't checked against a measurement.", "method": "Plane-wave PAW DFT, with a dipole correction, a 3×3 k-mesh and 0.15 eV of Gaussian smearing, from which the energies are extrapolated to none. PBEsol (cutoff 510 eV) chose the structures. r²SCAN+rVV10 (570 eV) and RPBE (510 eV) relaxed those again wherever they give a value, with no wider search. All are on r²SCAN+rVV10's lattice. In the DFT code each final energy had a search for lower electronic states with collinear spins, which doesn't try every magnetic order. There is no spin–orbit, zero-point or thermal term, and no vibrations were calculated. The free atom is in each method's lowest state, which needn't be the real atom's.", "search": "The learned potentials PET-MAD-S v1.6.0 and PET-OMat-S v1.0.0 (with D3) and a third one relaxed 450 random, grown and altered starts, and any that split or came within 4.3 Å of its periodic image was dropped. PBEsol at 450 eV on a 2×2 k-mesh shifted off Γ began to relax 18 of their low structures, and went on with 5, of which 3 had the full settings. A potential also chose some of the relaxations' steps, but every structure here ends on DFT's own forces (at most 0.06 eV/Å, or 0.08 in the other relaxed methods).", "definitions": "A cluster is heaped if an atom sits on top of others, or stands over 1.2 Å above one and clearly further from the slab, so an upright one counts. Any other is called flat, and can be tilted, puckered or even three-dimensional. Either may be a saddle. One under which a bond of the slab has parted counts apart, as reacted. Reactions, alloying and defects weren't searched for. But for their difference, the energies are of the lower of flat and heaped, and a positive binding is a gain.", "known_errors": "This method missed our own marks against measurements. In r²SCAN+rVV10, dimers' binding on metals had a median error of 47% (0.09 eV; always guessing the measured median gives 34%), too strong in 6 of 14, with the right sign in 10 of 11 changes over 0.1 eV. Lone atoms' binding, nearly all on metals, had a median error of 26% (0.53 eV; always guessing the measured median gives 15%), too strong in 21 of 26, with the right sign in 48 of 62 changes over 0.1 eV. Whether the flat cluster of six is the lower gave the observed wetting in 50 of 59 pairs, and wrongly said 'wets' in 9 and 'does not wet' in 0, while guessing that metals alone are wetted gets 50. No nitride, silica or passivated face was among these. A search of twice the effort from another seed, on 25 random pairs of this sort, ended over 0.1 eV lower for 8 of 129 structures and as much higher for 1 (by at most 1.2 eV, or 11% of that one's binding against free atoms). It found 6 forms that the first hadn't, and missed 3. With a denser mesh (and a metal one layer thicker) or a wider sheet, the binding per atom of 12 clusters of four against free atoms moved by at most 0.09 eV (2%). Heaped less flat moved by at most 0.11 eV (10% of its mean size), but for one case whose new search missed the lowest heap, by 2.0 eV.", "doubts": ["Some of these results are doubtful; see the notes after them."], "energies_eV": {"heaped less flat, for the whole cluster (positive if flat is lower)": {"PBEsol": 1.08, "r²SCAN+rVV10": 1.08, "RPBE": 0.71}, "binding per atom, against lone adatoms": {"PBEsol": 0.43, "r²SCAN+rVV10": 0.38, "RPBE": 0.5}, "binding of the last atom, against a lone adatom": {"PBEsol": 0.5, "r²SCAN+rVV10": 0.4, "RPBE": 0.69}, "binding per atom, against free atoms": {"PBEsol": 3.55, "r²SCAN+rVV10": 3.28, "RPBE": 2.54}, "binding against two clusters, of 2 and 2 atoms": {"PBEsol": 0.29, "r²SCAN+rVV10": 0.07, "RPBE": 0.05}}, "agreement_on_the_sign": {"heaped less flat, for the whole cluster (positive if flat is lower)": "all 3 methods agree", "binding per atom, against lone adatoms": "all 3 methods agree"}, "structures_in_PBEsol": {"surface_cell_ang": [[11.25, 0.0], [-4.16, 10.45]], "flat": {"shape": "planar", "raised_atoms": 0, "distances_between_neighbours_ang": [2.93, 2.93, 3.05, 3.05], "each_atom's_nearest_in_the_slab_ang": ["O 2.02", "O 2.02", "O 2.02", "O 2.02"], "heights_over_the_clean_slab's_highest_atom_but_H_ang": [1.35, 1.35, 1.35, 1.35], "largest_move_of_a_slab_atom_but_H_ang": 0.31, "bader_charge_e": 2.58, "atoms'_Hirshfeld_moments_muB": [0.0, 0.0, 0.0, 0.0], "moment_of_the_cell_muB": 2.0, "work_function_eV": 4.47, "binding_within_the_cluster_lifted_off_and_frozen_eV": 7.74, "binding_of_that_frozen_cluster_to_the_slab_eV": 6.47, "distance_to_its_periodic_image_ang": 7.2, "atoms_from_its_middle_ang": ["Sb -0.36 2.08 0.00", "Sb 2.07 0.44 0.00", "Sb 0.36 -2.08 0.00", "Sb -2.07 -0.44 0.00"], "nearest_slab_atoms_ang": ["O -3.03 -1.72 -1.24", "O -0.47 -3.45 -1.24", "O 3.03 1.72 -1.24", "O 0.48 3.45 -1.24", "Ru 1.28 -0.87 -2.35", "Ru -1.28 0.87 -2.35", "O 0.70 1.04 -2.48", "O -0.70 -1.04 -2.48", "O 3.28 -0.76 -2.45", "O -3.28 0.77 -2.46", "O -1.92 2.76 -2.45", "O 1.92 -2.76 -2.45", "Ru 1.78 2.62 -2.56", "Ru -1.78 -2.62 -2.56"]}, "heaped": {"shape": "three-dimensional", "raised_atoms": 1, "distances_between_neighbours_ang": [2.82, 2.82, 2.92, 3.06, 3.06], "each_atom's_nearest_in_the_slab_ang": ["O 2.04", "O 2.04", "O 3.86", "O 2.50"], "heights_over_the_clean_slab's_highest_atom_but_H_ang": [1.29, 1.29, 3.2, 1.19], "largest_move_of_a_slab_atom_but_H_ang": 0.19, "bader_charge_e": 1.73, "atoms'_Hirshfeld_moments_muB": [0.0, 0.0, 0.0, 0.0], "moment_of_the_cell_muB": 3.1, "work_function_eV": 4.68, "binding_within_the_cluster_lifted_off_and_frozen_eV": 8.56, "binding_of_that_frozen_cluster_to_the_slab_eV": 4.58, "distance_to_its_periodic_image_ang": 8.2, "atoms_from_its_middle_ang": ["Sb -1.38 1.66 -0.45", "Sb 2.05 -0.67 -0.45", "Sb 0.26 0.39 1.46", "Sb -0.93 -1.37 -0.55"], "nearest_slab_atoms_ang": ["O 2.56 0.94 -1.60", "O -0.07 2.73 -1.60", "O -1.16 -1.70 -3.02", "O -2.36 2.12 -2.97", "O 2.85 -1.41 -2.97", "Ru -1.72 0.22 -2.88", "Ru 0.84 -1.52 -2.88", "O -3.46 -2.38 -1.71", "O -0.93 -4.10 -1.72", "O 0.25 0.37 -2.94", "Ru -1.27 3.73 -2.90", "Ru 3.93 0.20 -2.90", "Ru -2.24 -3.30 -2.90"]}}, "lone_adatom": {"binding_against_the_free_atom_eV": {"PBEsol": 3.12, "r²SCAN+rVV10": 2.9, "RPBE": 2.03}, "in_PBEsol": {"each_atom's_nearest_in_the_slab_ang": ["O 2.01, O 2.12"], "heights_over_the_clean_slab's_highest_atom_but_H_ang": [0.89], "largest_move_of_a_slab_atom_but_H_ang": 0.28, "bader_charge_e": 1.15, "atoms'_Hirshfeld_moments_muB": [0.0], "moment_of_the_cell_muB": 3.7, "work_function_eV": 4.85}}, "free_atom's_unpaired_electrons": {"PBEsol": 3.0, "r²SCAN+rVV10": 3.0, "RPBE": 3.0}, "clean_slab_in_PBEsol": {"work_function_eV": 5.39}, "other_runs": "Those of the lone adatom, the clean slab and the other references are in this pair's record of two atoms, and each smaller cluster's in its own.", "notes_on_the_results": {"doubts": ["The program questioned the state or energy of the flat cluster in RPBE (lower_energy_magnetic_state).", "The clean slab is magnetic in PBEsol, r²SCAN+rVV10 and RPBE, which may be an artefact, and the energies there include whatever of that magnetism the metal quenches."]}, "run_times": ["relaxations with a learned potential, and not DFT, 5 runs (112 atoms): 1 to 19 s each on one shared H100.", "search for a cluster's structures on the learned potential PET-MAD-S v1.6.0 (112 atoms): 882 s on 8 vCPUs (AMD EPYC).", "search for a cluster's structures on the learned potential PET-OMat-S v1.0.0 (112 atoms): 465 s on 8 vCPUs (Intel Xeon).", "PBEsol points of a first look at a cluster, in the DFT code, 9 runs (112 atoms): 14 to 19 s each on one H100.", "PBEsol points of a first look at a cluster (first steps chosen on PET-MAD-S v1.6.0, corrected to them), in the DFT code, 5 runs (112 atoms): 26 to 35 s each on one H100.", "PBEsol points of a first look at a cluster (first steps chosen on PET-OMat-S v1.0.0, corrected to them), in the DFT code, 4 runs (112 atoms): 20 to 40 s each on one H100.", "PBEsol points that relax a cluster (first steps chosen on PET-MAD-S v1.6.0, corrected to them), in the DFT code, 2 runs (112 atoms): 28 to 32 s each on one H100.", "PBEsol points that relax a cluster, in the DFT code (112 atoms): 24 s on one H100.", "PBEsol points that relax a cluster, with the search for lower states (first steps chosen on PET-OMat-S v1.0.0, corrected to them), in the DFT code (112 atoms): 51 s on one H100.", "PBEsol points that relax a cluster, with the search for lower states, in the DFT code (112 atoms): 119 s on one H100.", "PBEsol points that relax a cluster, with the search for lower states (first steps chosen on PET-MAD-S v1.6.0, corrected to them), in the DFT code (112 atoms): 64 s on one H100.", "r²SCAN+rVV10 points that relax a cluster, with the search for lower states (first steps chosen on PET-OMat-S v1.0.0, corrected to them), in the DFT code (112 atoms): 63 s on one H100.", "RPBE points that relax a cluster, with the search for lower states (first steps chosen on PET-OMat-S v1.0.0, corrected to them), in the DFT code (112 atoms): 59 s on one H100.", "PBEsol single points of a cluster lifted off its slab, with the search for lower states, in the DFT code, 2 runs (4 atoms): 11 to 12 s each on one H100.", "r²SCAN+rVV10 points that relax a cluster, with the search for lower states, in the DFT code (112 atoms): 100 s on one H100.", "RPBE points that relax a cluster, with the search for lower states, in the DFT code, 2 runs (112 atoms): 47 to 134 s each on one H100."]}